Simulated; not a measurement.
{"formula": "Fr2NaGa3F12", "space_group": "R-3m", "property": "effective masses", "method": {"name": "r²SCAN without spin–orbit coupling or phonons, as the bare bands' conductivity masses, averaged over each edge's carriers at 300 K", "program": "The DFT code and BoltzTraP2 26.3.1"}, "notes": ["A carrier's mass is the harmonic mean over directions.", "The distance to the next band is the least at one k-point, among the states within 0.1 eV of the edge.", "Spin–orbit coupling on its heavy atoms can change the masses markedly.", "Coordinates of k are in the reciprocal axes of the conventional cell.", "The remaining notes are on the crystal's structure and ground state.", "Nearly all the compounds of Fr from which the hull is built are copies of like elements' compounds, so a missing competing phase is likelier than usual.", "The gap of a halide in r²SCAN is typically 25 to 35% too narrow, by our tests."], "caution": "Some of these results are doubtful; see the notes after them.", "values": {"electron_mass_mₑ": 0.49, "electron_masses_by_direction_mₑ": {"in the ab plane": 0.47, "along c": 0.52}, "electron_density_of_states_mass_mₑ": 0.48, "effective_density_of_conduction_states_at_300_K_per_cm3": 8.4e+18, "conduction_bottom_at": "Γ", "distance_to_the_next_conduction_band_eV": 3.31, "hole_mass_mₑ": 16, "hole_masses_by_direction_mₑ": {"in the ab plane": 23, "along c": 9.4}, "hole_density_of_states_mass_mₑ": 25, "effective_density_of_valence_states_at_300_K_per_cm3": 3e+21, "valence_top_at": "zone-boundary point k = (0, 0, 1.5)", "distance_to_the_next_valence_band_eV": 0.0}, "structure": {"cell": {"a": 7.341, "c": 18.431}, "sites": [["Fr", "6c", 0, 0, 0.3776], ["Na", "3a", 0, 0, 0], ["Ga", "9d", 0.5, 0, 0.5], ["F", "18h", 0.1272, 0.8728, 0.1771], ["F", "18h", 0.1488, 0.8512, 0.9318]], "relaxed_in": "r²SCAN", "starting_structure": "a guess, made by putting other elements into another crystal's structure, with its cell estimated from like compounds, by learned potentials and a fit to DFT's volumes"}, "ground_state": {"method": "r²SCAN", "program": "dft", "energy_above_hull_meV_per_atom": 0, "magnetic_order": "none"}, "notes_on_the_results": {"notes": ["Two bands meet at the valence top, to within 5 meV."], "on_the_method": {"known_error": "We have no test on bands as narrow as its holes', whose masses depend strongly on the functional, and whose real carriers often hop as small polarons, while in our tests the electrons' masses of 12 semiconductors were 8% off HSE06's."}}, "run_times": {"this_property": ["r²SCAN single point with band energies, 2 runs (18 atoms, 3×3×3 k-mesh): 6 s (bands at 1 k-point) and 15 s (bands at 32 k-points) on 4 vCPUs (AMD EPYC).", "r²SCAN single point with band energies, 4 runs (18 atoms, 3×3×3 k-mesh): from 10 s (bands at 88 k-points) to 37 s (bands at 320 k-points) on 16 vCPUs, summing to 99 s.", "BoltzTraP2, band interpolation and Boltzmann transport (18 atoms, 13 bands, 269 irreducible k-points): 6 s on 4 vCPUs (Intel Xeon).", "Together these used 28 vCPU-minutes."]}}